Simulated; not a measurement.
{"reaction": "Ir(MeCp) + HI → IrH(MeCp)I", "what": "Oxidative addition in the gas: the metal inserts into the I–H bond of HI.", "abbreviations": {"MeCp": "methylcyclopentadienyl, C6H7"}, "about": "One reaction of two uncharged molecules in the gas. The first is a precursor for atomic layer or chemical vapour deposition, a fragment of one or the product of its earlier exchanges, and the other a co-reactant, etchant, by-product or radical that it may meet. Such reactions run where doses overlap, and are only analogues of those on a surface. The reaction was listed by rule, so the same pair may react faster in another way, and its molecules may never have been made. Each is taken as a monomer, though some, such as BH3 and many of Al's, dimerise. Formulas show which atoms are joined, and no multiple bonds.", "method": {"program": "PySCF 2.15.1, in Gaussian basis sets with density fitting. Elements beyond Kr have scalar-relativistic core potentials, and lighter ones no relativity.", "search": "The learned potential OrbMol-v2 searched each molecule's shapes, conformers and spins. It sought the path from random guesses with the bonds half made, and by drawing the free molecules together, and followed each saddle down on both sides. Isomers of one complex are taken to interconvert freely.", "structures": "The lowest few forms of each molecule and the lowest path's saddles were relaxed in ωB97X-D3(BJ), in def2-TZVP with def2-SVP on C and H. So were that path's intermediates, and the reactants' complex and the deepest one where the potential binds them by over 34 kJ/mol, in one whole spin. That functional also gave the harmonic vibrations (by finite differences), the dipoles, the Mayer bond orders and the Hirshfeld charges, whose free atoms are spherical, spin-restricted Hartree–Fock ones.", "energies": "Single points on those structures in def2-TZVPD, with no counterpoise correction. ωB97M-V is the main method, and each molecule has the spin that is lowest in it. Open shells are unrestricted, and so is a singlet saddle, pair's complex or molecule with a partly filled d shell, where ωB97X-D3(BJ) finds that lower. Those states were tested for stability only in that functional, from which the others start. The d⁰ molecules of Cr, Ru and Os were tested too, unless a doubt says otherwise, but are taken as open shells only where all four functionals prefer that by 8 kJ/mol or more, since exact exchange favours it. Other singlet molecules are restricted and untested. r²SCAN has no exact exchange, and usually puts barriers too low. Spin–orbit coupling is left out, but for the levels of free O, OH and halogen atoms, which are from separate first-order PBE0 runs in our DFT code.", "CCSD(T)": "On restricted Hartree–Fock orbitals with a frozen core, in def2-TZVPP, plus MP2's change on going to def2-QZVPP. It isn't extrapolated to a complete basis. Transition metals' outer s and p shells, and the d shells of Ga to Br and In to I, are correlated in these valence bases with no counterpoise correction, which overbinds their saddles and complexes (by up to 26 kJ/mol, or 39%, in a few tests in MP2).", "thermal_terms": "Ideal gases at 1 bar, of rigid rotors with unscaled harmonic vibrations, each in one conformer. The entropy of modes under about 100 cm⁻¹ is damped by Grimme's formula. All the methods share these terms.", "rates": "Transition-state theory from the free reactants over each saddle, with Eckart's tunnelling. That is in series with their meeting, as hard spheres 5 Å across, and with the products' parting, by detailed balance with such a meeting (or for a single product, with its falling apart at kT/h). They're forward rates, in the limit of high pressure, with any complex in a steady state. An error of 10 kJ/mol changes one eightfold at 300 °C. The shared entropies' error can be tenfold too, and isn't in the spread."}, "known_errors": ["Against measurements on small molecules, ωB97M-V missed three of our five marks. Its reaction enthalpies are off by 7 kJ/mol on average (8%) in 27 cases with no transition metal, which passed, and by 20 (24%) in 14 with one, which missed. Its 16 rates of abstraction are off threefold on average, which passed. Its 12 other rates are off twentyfold, and their changes between like cases by 106%, which missed. The worst are its only two of transition metals: Ti(NMe2)4 with NH3 is ten million times too slow, for no known reason, and Fe(CO)4 with H2, which changes spin, 20,000 times too fast. Its 20 activation energies are off by 7 kJ/mol (42%), which missed. In that order CCSD(T), which lacks that Ti case, is off by 6%, 16%, elevenfold, eightfold and 21%. Four more cases have no calculated rate. Nearly all the rates are of silanes and germanes, and none is of Mo, W, Ru, Rh or Ir, nor of an exchange between centres, a silylation, an addition to an oxo or a transfer of O.", "In 47 random cases with a rate, most of them small, a separate search from other random starts gave one over ten times higher in 1 (2%), by 300,000 times, and over ten times lower in 2.", "DFT refines only the potential's lowest saddle for a stage, unless that fails. "], "molecules": {"Ir(MeCp)": {"spin": "triplet", "other_spins_over_it_kJ_mol": {"singlet": {"ωB97M-V": 32.2, "PW6B95-D3(BJ)": 19.5, "PBE0-D3(BJ)": 25.1, "r²SCAN-D4": 26.0}}, "charges_e": ["Ir +0.03"], "dipole_D": 0.5, "symmetry_number": 1}, "HI": {"spin": "singlet", "reacting_bonds": ["I–H 1.61 Å, order 0.99"], "charges_e": ["I -0.06"], "dipole_D": 0.51, "symmetry_number": 1}, "IrH(MeCp)I": {"spin": "singlet", "reacting_bonds": ["Ir–I 2.54 Å, order 0.98", "Ir–H 1.60 Å, order 0.93"], "charges_e": ["Ir +0.08"], "dipole_D": 5.99, "symmetry_number": 1}}, "the_parted_bond_in_the_product": "I–H 2.94 Å, order 0.00", "reaction_enthalpy_at_298_K_kJ_mol": {"ωB97M-V": -376.0, "PW6B95-D3(BJ)": -382.5, "PBE0-D3(BJ)": -386.1, "r²SCAN-D4": -387.5, "CCSD(T)": -403.6, "range": "27.6 kJ/mol, 7% of their mean size", "signs": "agree"}, "of_which_zero_point_kJ_mol": 14.1, "reaction_entropy_at_298_K_J_mol_K": -161.4, "ωB97M-V_reaction_free_energy_at_1_bar_kJ_mol": {"100 °C": -315.4, "200 °C": -298.7, "300 °C": -281.9, "400 °C": -265.2}, "paths": [{"whole_spin": "singlet", "tries": 80, "path": "The lowest found. A lower one may exist.", "stages": [{"no_barrier": "On the potential the free reactants can fall together into the product with no barrier. ωB97X-D3(BJ) single points at 25 places on that approach, from +44 to -423 kJ/mol over those molecules in their lowest spins, show none over 4 kJ/mol, though one between two of them wouldn't show, and that functional and basis tend to bind more than ωB97M-V does."}]}, {"whole_spin": "triplet", "tries": 176, "path": "The lowest found. A lower one may exist.", "stages": [{"saddle_between": "the reactants' complex and the product, by descents on the potential, whose saddle is like this one", "imaginary_mode_cm-1": "787i", "enthalpy_over_the_free_reactants_at_298_K_kJ_mol": {"ωB97M-V": -100.2, "PW6B95-D3(BJ)": -103.3, "PBE0-D3(BJ)": -108.5, "r²SCAN-D4": -104.8, "range": "8.3 kJ/mol, 8% of their mean size", "signs": "agree"}, "of_which_zero_point_kJ_mol": 1.9, "entropy_at_298_K_J_mol_K": -130.0, "parting": ["I–H 1.64 Å, order 0.88"], "forming": ["Ir–I 2.58 Å, order 0.64", "Ir–H 2.54 Å, order 0.09"], "charge_on_the_first_reactants_atoms_e": -0.2, "spin_on_them": 1.77, "structure_Å": "Ir 0.00 0.00 0.00; C 1.37 2.86 1.20; H 1.13 2.61 2.24; H 2.29 3.47 1.20; H 0.55 3.49 0.80; C 1.54 1.62 0.37; C 1.30 1.51 -1.04; H 0.94 2.31 -1.69; C 1.64 0.17 -1.44; H 1.60 -0.22 -2.46; C 2.09 -0.54 -0.28; H 2.47 -1.56 -0.26; C 2.04 0.36 0.83; H 2.35 0.14 1.86; I -2.42 0.15 0.90; H -2.27 -1.13 -0.13"}], "lowest_complexes_found": [{"what": "the reactants' complex", "enthalpy_over_the_free_reactants_at_298_K_kJ_mol": {"ωB97M-V": -119.1, "PW6B95-D3(BJ)": -120.2, "PBE0-D3(BJ)": -127.3, "r²SCAN-D4": -123.5, "range": "8.2 kJ/mol, 7% of their mean size", "signs": "agree"}, "entropy_at_298_K_J_mol_K": -138.2, "parting": ["I–H 1.62 Å, order 0.93"], "forming": ["Ir–I 2.54 Å, order 0.73", "Ir–H 3.40 Å, order 0.03"], "charge_on_the_first_reactants_atoms_e": -0.2, "spin_on_them": 1.88}]}], "rates": {"whole_spin": "singlet", "no_saddle": "The methods enter only by the reaction's free energy, so their agreement says nothing of the rate's error.", "°C": [100, 200, 300, 400], "log10_rate_constant_cm3_per_molecule_and_s": {"hard spheres": [-9.6, -9.6, -9.5, -9.5]}, "ωB97M-V_log10_chance_per_collision": [0.0, 0.0, 0.0, 0.0], "ωB97M-V_limited_at_300_°C_by": "the reactants' meeting, so this is only a ceiling, and the need to line up can make the real rate far lower"}, "doubts": ["A single product has to lose its energy in collisions, so at a reactor's low pressure the rate can be far lower, or the product may fall apart in another way.", "An open 5d shell has strong spin–orbit coupling, which is left out, and can move these energies by tens of kJ/mol.", "Some of these results are doubtful; see the notes after them."], "notes_on_the_results": {"doubts": ["The rate is the singlet path's, which the reactants in their lowest spins can reach only by a change of spin. That crossing wasn't calculated, and can make it far slower."]}, "run_times": ["search over shapes, conformers and spins, with the learned potential OrbMol-v2, 3 runs (2 to 16 atoms): 7 to 100 s each on 4 vCPUs (AMD EPYC, Intel Xeon).", "ωB97X-D3(BJ) relaxations and vibrations, and single points in four functionals, in PySCF (14 atoms): 3,401 s on 8 vCPUs (AMD EPYC).", "ωB97X-D3(BJ) relaxations and vibrations, and single points in four functionals, in PySCF (2 atoms): 11 s on 4 vCPUs (AMD EPYC).", "ωB97X-D3(BJ) relaxations and vibrations, and single points in four functionals, in PySCF (16 atoms): 1,222 s on 16 vCPUs (AMD EPYC).", "search for a reaction's path, with the learned potential OrbMol-v2, 3 runs (16 atoms): 252 to 411 s each on 16 vCPUs (AMD EPYC).", "ωB97X-D3(BJ) single points along a path, in PySCF (16 atoms): 1,094 s on 8 vCPUs (AMD EPYC).", "ωB97X-D3(BJ) saddle search and vibrations, and single points in four functionals, in PySCF (16 atoms): 1,475 s on 8 vCPUs (AMD EPYC).", "ωB97X-D3(BJ) relaxation of a complex, its vibrations, and single points in four functionals, in PySCF (16 atoms): 1,312 s on 8 vCPUs (AMD EPYC).", "CCSD(T) in a triple-zeta basis, and MP2 in that and a quadruple-zeta one, in PySCF, 2 runs (14 to 16 atoms): 3,674 to 14,783 s each on 32 vCPUs (AMD EPYC).", "CCSD(T) in a triple-zeta basis, and MP2 in that and a quadruple-zeta one, in PySCF (2 atoms): 5 s on 4 vCPUs (AMD EPYC)."]}